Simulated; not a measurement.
{"property": "local vibrational modes of a defect", "host": "bixbyite Y₂O₃", "formula": "Y2O3", "defect": "F on a site of O paired with Si on a site of Y", "symbol": "F_O–Si_Y", "charge": "0", "space_group_of_the_host": "Ia-3", "series": ["Local modes of Si on a site of Y paired with another defect, in bixbyite Y₂O₃", "Local modes of F_O–Si_Y in bixbyite Y₂O₃, by charge", "Local modes of F_O–Si_Y(0) across hosts"], "method": "Every value is calculated by DFT, and not measured, in the plane-wave PAW program VASP 6.6.1, and is in the meta-GGA r²SCAN unless it's under another method's name. The cell has 80 sites, on the lattice of r²SCAN in our DFT code, with one mean-value k-point, a cutoff of 500 eV and the PAW files F_GW_new, O_GW_new, Si and Y_sv. Each run began with a rough one in PBEsol. The form and spin that it starts from were the lowest at this charge in HSE06, in a search of many sites, shapes and spins in our DFT code, on an earlier build, in which this charge is stable for some Fermi levels. That leaves out states whose carrier spreads into the host's bands. Such a search misses a lower form in about 4% of cases. r²SCAN relaxed that start, and moved each light atom (Si#1 and F#2) by ±0.02 Å along three axes. The other force constants began as the perfect supercell's in r²SCAN, with guessed springs for new bonds. Those that a local mode needs were then calculated, by further moves along it, until at least 95% of it lay along calculated moves. That analysis is by our own code. To compare methods, the screened hybrid HSE06 and the GGAs PBEsol and RPBE were each set to relax the defect in that cell, and to move it there along the highest of those modes, up to three (only the highest of a degenerate set), allowing for a small change in their shape. All keep that one lattice. Each method's own would change its values. There is no dispersion term, spin–orbit coupling, temperature or zero-point expansion of the lattice.", "lab_check": "For modes of heavier atoms, r²SCAN passed a check against 45 measured lines in semiconductors, with none in an oxide. It found no mode for one. Its harmonic values of the rest were 2.0% off on average and 9% at worst, and its changes between defects in one host were 8% off, with the right sign in 269 of the 270 that were over 3%. HSE06 was about 2% off, and PBEsol and RPBE 3 to 4% too low. Over both H and heavier atoms, 45 isotope shifts were 4.6% off. Most of the measured lines were read in abstracts, reviews and tables, and no mode in a gap of the host's bands was among them.", "known_error": "In 95 defects in oxides, nitrides and other crystals with wide gaps, a cell of about twice this size changed local modes by 0.5% on average and 2.6% at most, but for one that relaxed otherwise. A 2×2×2 k-mesh changed those of about 120 defects by 0.2% on average and 3% at most. Harder PAW files at 950 eV changed 115 defects' modes by 0.5% on average and 7% at most. Moving every atom changed three defects' by at most 0.2%. A mode near a band's edge can count as local in one cell and not in another, and one can be missed if it's weakly localised, above all in a gap, or if it lies mostly on a displaced neighbour. Under 1,000 cm⁻¹ HSE06's values, which come from its forces, are now and then rough. ", "definitions": "A local mode here lies outside the perfect crystal's phonon bands (over 1% above their top, or in a gap and 2.5% clear of them), and has at least 30% of its kinetic energy on the light atoms and their neighbours. The defect's other atoms may have modes of their own, which are given apart, and only where they were calculated and lie over 2% above the bands. The point group is that of the atoms within about 3 Å of the defect, to 0.05 Å. Modes that it makes degenerate are given as one, at their mean, since the cell's shape and its k-points can split them, and can lower the point group too. Wavenumbers are harmonic unless they're called anharmonic, and are for each element's commonest isotope. Whether a mode shows in infrared absorption or Raman scattering isn't calculated. A light atom's force constants and own wavenumbers are with every other atom held, along its three principal axes, and aren't lines of a spectrum. Its quartiles are those of the wavenumbers among which its kinetic energy along that axis is shared once all atoms move. Inside the host's bands these are rough, since they rest mostly on the perfect crystal's force constants, and are no sharp lines. A small v is a vacancy.", "structure_in_r²SCAN": {"shape": "One Si lies between the sites, with 3 O at 1.70 to 1.71 Å and 3 Y at 2.89 to 3.01 Å. One F lies 0.30 Å from a 4-fold site of O, with 3 Y at 2.26 to 2.38 Å and 2 O at 2.83 to 2.84 Å. A 6-fold site of Y is empty, 1.37 Å from the Si and 2.56 Å from the F. Those two atoms are 3.85 Å apart.", "point_group": "C1", "atoms_Å": {"Si#1": "0.000 0.000 0.000", "F#2": "-2.510 -1.931 -2.189", "O#3": "0.391 0.448 -1.589", "O#4": "-1.648 0.385 0.189", "O#5": "0.607 -1.539 0.419", "Y#6": "-3.375 -0.594 -3.786", "Y#7": "-3.331 -3.357 -0.618", "Y#8": "-0.971 -3.308 -3.367", "Y#9": "1.999 2.018 -0.555", "Y#10": "-0.890 2.002 1.954", "Y#11": "1.919 -0.470 2.271"}, "largest_force_left_eV/Å": 0.005}, "electrons_in_r²SCAN": {"net_spin_μB": 0, "least_gap_within_one_spin_at_the_k_point_eV": 2.72, "energies_of_other_net_spins_above_it_unrelaxed_eV": {"2 μB": 2.78}}, "top_of_the_host's_phonon_bands_in_r²SCAN": "619 cm⁻¹, from the force constants of a perfect cell of 160 sites. Those lack the long-range field of the longest longitudinal optical waves, which may lie higher, or in a gap. Without that field a gap among the optical bands can also close, and a mode in it then isn't listed.", "local_modes": [{"r²SCAN_wavenumber_cm⁻¹": 758, "degeneracy": 1, "lies": "22% above the host's phonon bands", "shares_of_its_kinetic_energy": {"Si#1": 0.38, "O#3": 0.31, "O#4": 0.12, "O#5": 0.12}, "moves_for_a_longest_of_1": {"Si#1": "0.34 -0.51 0.57", "O#3": "0.17 0.20 -0.96", "O#4": "-0.62 0.12 0.02", "O#5": "-0.16 0.59 -0.11"}, "changes_of_bonds_with_those_moves": {"Si#1–O#3": 1.58, "Si#1–O#4": 1.01, "Si#1–O#5": -1.34, "Si#1–Y#9": 0.23, "Si#1–Y#11": -0.75}, "direction_of_Si#1's_move": "11° from a ⟨111⟩ direction", "isotopes_in_r²SCAN": [{"change": "³⁰Si in place of ²⁸Si at Si#1", "wavenumber_cm⁻¹": 749, "shift_cm⁻¹": -9.2}, {"change": "¹⁸O in place of ¹⁶O at O#3", "wavenumber_cm⁻¹": 756, "shift_cm⁻¹": -1.5}], "by_method_cm⁻¹": {"r²SCAN": 758, "HSE06": 764, "PBEsol": 723, "RPBE": 737}, "methods'_range_as_%_of_their_mean": 5.5}, {"r²SCAN_wavenumber_cm⁻¹": 755, "degeneracy": 1, "lies": "22% above the host's phonon bands", "shares_of_its_kinetic_energy": {"Si#1": 0.39, "O#4": 0.25, "O#3": 0.24, "O#5": 0.04}, "moves_for_a_longest_of_1": {"Si#1": "0.75 -0.19 -0.55", "O#3": "-0.25 -0.12 0.95", "O#4": "-0.99 0.12 0.11", "O#5": "-0.16 0.36 0.00"}, "changes_of_bonds_with_those_moves": {"Si#1–O#3": -1.62, "Si#1–O#4": 1.82, "Si#1–O#5": -0.69, "Si#1–Y#9": -0.5, "Si#1–Y#10": 0.75}, "direction_of_Si#1's_move": "15° from a ⟨110⟩ direction", "isotopes_in_r²SCAN": [{"change": "³⁰Si in place of ²⁸Si at Si#1", "wavenumber_cm⁻¹": 745, "shift_cm⁻¹": -9.8}], "by_method_cm⁻¹": {"r²SCAN": 755, "HSE06": 759, "PBEsol": 720, "RPBE": 733}, "methods'_range_as_%_of_their_mean": 5.4}, {"r²SCAN_wavenumber_cm⁻¹": 706, "degeneracy": 1, "lies": "14% above the host's phonon bands", "shares_of_its_kinetic_energy": {"O#5": 0.4, "O#4": 0.23, "Si#1": 0.21, "O#3": 0.07}, "moves_for_a_longest_of_1": {"Si#1": "0.23 0.49 0.10", "O#3": "0.08 0.01 -0.41", "O#4": "-0.75 0.02 0.06", "O#5": "0.19 -0.98 0.10"}, "changes_of_bonds_with_those_moves": {"Si#1–O#3": 0.31, "Si#1–O#4": 0.85, "Si#1–O#5": 1.31, "Si#1–Y#9": -0.52, "Si#1–Y#10": -0.36, "Si#1–Y#11": -0.16}, "direction_of_Si#1's_move": "22° from a ⟨110⟩ direction", "isotopes_in_r²SCAN": [{"change": "³⁰Si in place of ²⁸Si at Si#1", "wavenumber_cm⁻¹": 701, "shift_cm⁻¹": -4.9}], "by_method_cm⁻¹": {"r²SCAN": 706, "HSE06": 711, "PBEsol": 671, "RPBE": 686}, "methods'_range_as_%_of_their_mean": 5.7}], "light_atoms_in_r²SCAN": [{"atom": "Si#1", "neighbours_Å": {"O#3": 1.697, "O#4": 1.702, "O#5": 1.706, "Y#9": 2.894, "Y#10": 2.936, "Y#11": 3.01}, "principal_axes": [{"axis": "0.77 -0.64 0.06", "force_constant_eV/Å²": 30.5, "own_wavenumber_cm⁻¹": 545, "quartiles_cm⁻¹": [250, 430, 760]}, {"axis": "0.35 0.34 -0.87", "force_constant_eV/Å²": 28.2, "own_wavenumber_cm⁻¹": 524, "quartiles_cm⁻¹": [250, 370, 760]}, {"axis": "-0.54 -0.69 -0.49", "force_constant_eV/Å²": 21.9, "own_wavenumber_cm⁻¹": 462, "quartiles_cm⁻¹": [300, 400, 540]}]}, {"atom": "F#2", "neighbours_Å": {"Y#6": 2.255, "Y#7": 2.274, "Y#8": 2.377}, "principal_axes": [{"axis": "0.06 -0.64 0.76", "force_constant_eV/Å²": 11.2, "own_wavenumber_cm⁻¹": 400, "quartiles_cm⁻¹": [360, 400, 430]}, {"axis": "-0.68 0.53 0.50", "force_constant_eV/Å²": 5.03, "own_wavenumber_cm⁻¹": 268, "quartiles_cm⁻¹": [240, 250, 260]}, {"axis": "0.73 0.55 0.40", "force_constant_eV/Å²": 2.15, "own_wavenumber_cm⁻¹": 175, "quartiles_cm⁻¹": [130, 150, 200]}]}], "bonds_by_method_Å": {"mean from Si#1 to O#3, O#4 and O#5": {"r²SCAN": 1.702, "HSE06": 1.699, "PBEsol": 1.718, "RPBE": 1.716}, "mean from F#2 to Y#6 and Y#7": {"r²SCAN": 2.265, "HSE06": 2.265, "PBEsol": 2.264, "RPBE": 2.279}}, "host_crystal": {"primitive_cell_Å": ["5.3045 5.3045 5.3045", "5.3045 -5.3045 -5.3045", "-5.3045 5.3045 -5.3045"], "supercell_matrices": {"80 sites": [[1, 0, 1], [0, 1, 1], [-1, -1, 0]]}}, "run_times": ["r²SCAN relaxation, force constants and local modes, in VASP, in the small cell (80 atoms): 3,990 s on 16 vCPUs (Intel Xeon).", "HSE06 relaxation and displacements, in VASP, in the small cell (80 atoms): 5,335 s on 32 vCPUs (AMD EPYC).", "PBEsol relaxation and displacements, in VASP, in the small cell (80 atoms): 620 s on 16 vCPUs (Intel Xeon).", "RPBE relaxation and displacements, in VASP, in the small cell (80 atoms): 853 s on 16 vCPUs (Intel Xeon).", "r²SCAN single point at another spin, in VASP, in the small cell (80 atoms): 243 s on 16 vCPUs (AMD EPYC)."]}